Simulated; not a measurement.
{"series": "Ru clusters on W(110)", "what_changes": "the number of atoms", "about": "These values are gathered from the members' own records, and the series may have further members that aren't given here. A pair of members is compared in the methods that have both. The methods disagree on it if two put it in opposite orders, each by more than any stated margin, and it's otherwise too close to tell if one is within that margin. Signs are counted likewise. A percentage is null where the mean size is within the margin. Agreement between methods doesn't show that they're right.", "quantities": [{"quantity": "binding of the last atom, against a lone adatom, in eV", "methods_and_checks": ["Slab DFT in our DFT code, on the lowest flat and heaped clusters that a search with learned potentials and DFT found. Each semilocal method relaxed those, and any hybrid's or VASP's values are single points. A positive binding is a gain. One that breaks or much stretches a bond of the slab counts as reacted, and is used only where no other was found, or where most clusters react. A cluster is heaped if an atom sits on top of others, or stands over 1.2 Å above one and clearly further from the slab, so an upright one counts. Any other is called flat, and can be tilted, puckered or even three-dimensional. Either may be a saddle. This method missed our own marks against measurements. In r²SCAN+rVV10, dimers' binding on metals had a median error of 47% (0.09 eV; always guessing the measured median gives 34%), too strong in 6 of 14, with the right sign in 10 of 11 changes over 0.1 eV. Lone atoms' binding, nearly all on metals, had a median error of 26% (0.53 eV; always guessing the measured median gives 15%), too strong in 21 of 26, with the right sign in 48 of 62 changes over 0.1 eV. Whether the flat cluster of six is the lower gave the observed wetting in 50 of 59 pairs, and wrongly said 'wets' in 9 and 'does not wet' in 0, while guessing that metals alone are wetted gets 50. No nitride, silica or passivated face was among these. The search can miss a form's lowest cluster, and the slab, its mesh or a sheet's cell can be too small. A search of twice the effort from another seed, on 25 random pairs whose surface mostly stays intact, ended over 0.1 eV lower for 8 of 129 structures and as much higher for 1 (by at most 1.2 eV, or 11% of that one's binding against free atoms). It found 6 forms that the first hadn't, and missed 3. With a denser mesh (and a metal one layer thicker) or a wider sheet, the binding per atom of 12 clusters of four against free atoms moved by at most 0.09 eV (2%). Heaped less flat moved by at most 0.11 eV (10% of its mean size), but for one case whose new search missed the lowest heap, by 2.0 eV."], "members": [{"member": "2 atoms", "r²SCAN+rVV10": -0.13, "RPBE": -0.16, "PBEsol": -0.06}, {"member": "3 atoms", "r²SCAN+rVV10": 0.2, "RPBE": 0.13, "PBEsol": 0.22}, {"member": "4 atoms", "r²SCAN+rVV10": 0.11, "RPBE": 0.08, "PBEsol": 0.19}, {"member": "5 atoms", "r²SCAN+rVV10": 0.03, "RPBE": 0.0, "PBEsol": 0.1}, {"member": "6 atoms", "r²SCAN+rVV10": -0.02, "RPBE": -0.06, "PBEsol": 0.05}], "agreement": {"margin": 0.05, "all methods": {"on_each_member's_sign": {"agree": 3, "disagree": 0, "too_close_to_tell": 2}, "on_each_pair's_order": {"agree": 8, "disagree": 0, "too_close_to_tell": 2}}, "RPBE against r²SCAN+rVV10": {"on_each_member's_sign": {"agree": 3, "disagree": 0, "too_close_to_tell": 2}, "on_each_pair's_order": {"agree": 8, "disagree": 0, "too_close_to_tell": 2}, "mean_difference": -0.04, "mean_absolute_difference_as_percent_of_the_mean_size": 40.8, "mean_absolute_difference_in_changes_between_members_as_percent_of_their_mean_size": 11.4}, "PBEsol against r²SCAN+rVV10": {"on_each_member's_sign": {"agree": 3, "disagree": 0, "too_close_to_tell": 2}, "on_each_pair's_order": {"agree": 8, "disagree": 0, "too_close_to_tell": 2}, "mean_difference": 0.062, "mean_absolute_difference_as_percent_of_the_mean_size": 63.3, "mean_absolute_difference_in_changes_between_members_as_percent_of_their_mean_size": 15.2}}}, {"quantity": "energy per atom over the bulk metal, in eV", "methods_and_checks": ["Slab DFT in our DFT code, on the lowest flat and heaped clusters that a search with learned potentials and DFT found. Each semilocal method relaxed those, and any hybrid's or VASP's values are single points. A positive binding is a gain. One that breaks or much stretches a bond of the slab counts as reacted, and is used only where no other was found, or where most clusters react. A cluster is heaped if an atom sits on top of others, or stands over 1.2 Å above one and clearly further from the slab, so an upright one counts. Any other is called flat, and can be tilted, puckered or even three-dimensional. Either may be a saddle. This method missed our own marks against measurements. In r²SCAN+rVV10, dimers' binding on metals had a median error of 47% (0.09 eV; always guessing the measured median gives 34%), too strong in 6 of 14, with the right sign in 10 of 11 changes over 0.1 eV. Lone atoms' binding, nearly all on metals, had a median error of 26% (0.53 eV; always guessing the measured median gives 15%), too strong in 21 of 26, with the right sign in 48 of 62 changes over 0.1 eV. Whether the flat cluster of six is the lower gave the observed wetting in 50 of 59 pairs, and wrongly said 'wets' in 9 and 'does not wet' in 0, while guessing that metals alone are wetted gets 50. No nitride, silica or passivated face was among these. The search can miss a form's lowest cluster, and the slab, its mesh or a sheet's cell can be too small. A search of twice the effort from another seed, on 25 random pairs whose surface mostly stays intact, ended over 0.1 eV lower for 8 of 129 structures and as much higher for 1 (by at most 1.2 eV, or 11% of that one's binding against free atoms). It found 6 forms that the first hadn't, and missed 3. With a denser mesh (and a metal one layer thicker) or a wider sheet, the binding per atom of 12 clusters of four against free atoms moved by at most 0.09 eV (2%). Heaped less flat moved by at most 0.11 eV (10% of its mean size), but for one case whose new search missed the lowest heap, by 2.0 eV."], "members": [{"member": "2 atoms", "r²SCAN+rVV10": 0.13, "RPBE": -0.07, "PBEsol": 0.27}, {"member": "3 atoms", "r²SCAN+rVV10": 0.04, "RPBE": -0.14, "PBEsol": 0.18}, {"member": "4 atoms", "r²SCAN+rVV10": 0.02, "RPBE": -0.17, "PBEsol": 0.15}, {"member": "5 atoms", "r²SCAN+rVV10": 0.02, "RPBE": -0.16, "PBEsol": 0.15}, {"member": "6 atoms", "r²SCAN+rVV10": 0.03, "RPBE": -0.15, "PBEsol": 0.15}], "agreement": {"margin": 0.04, "all methods": {"on_each_member's_sign": {"agree": 0, "disagree": 5}, "on_each_pair's_order": {"agree": 4, "disagree": 0, "too_close_to_tell": 6}}, "RPBE against r²SCAN+rVV10": {"on_each_member's_sign": {"agree": 0, "disagree": 1, "too_close_to_tell": 4}, "on_each_pair's_order": {"agree": 4, "disagree": 0, "too_close_to_tell": 6}, "mean_difference": -0.186, "mean_absolute_difference_as_percent_of_the_mean_size": 387.5, "mean_absolute_difference_in_changes_between_members_as_percent_of_their_mean_size": 20.8}, "PBEsol against r²SCAN+rVV10": {"on_each_member's_sign": {"agree": 1, "disagree": 0, "too_close_to_tell": 4}, "on_each_pair's_order": {"agree": 4, "disagree": 0, "too_close_to_tell": 6}, "mean_difference": 0.132, "mean_absolute_difference_as_percent_of_the_mean_size": 275.0, "mean_absolute_difference_in_changes_between_members_as_percent_of_their_mean_size": 20.8}}}, {"quantity": "heaped less flat, for the whole cluster (positive if flat is lower), in eV", "methods_and_checks": ["Slab DFT in our DFT code, on the lowest flat and heaped clusters that a search with learned potentials and DFT found. Each semilocal method relaxed those, and any hybrid's or VASP's values are single points. A positive binding is a gain. One that breaks or much stretches a bond of the slab counts as reacted, and is used only where no other was found, or where most clusters react. A cluster is heaped if an atom sits on top of others, or stands over 1.2 Å above one and clearly further from the slab, so an upright one counts. Any other is called flat, and can be tilted, puckered or even three-dimensional. Either may be a saddle. This method missed our own marks against measurements. In r²SCAN+rVV10, dimers' binding on metals had a median error of 47% (0.09 eV; always guessing the measured median gives 34%), too strong in 6 of 14, with the right sign in 10 of 11 changes over 0.1 eV. Lone atoms' binding, nearly all on metals, had a median error of 26% (0.53 eV; always guessing the measured median gives 15%), too strong in 21 of 26, with the right sign in 48 of 62 changes over 0.1 eV. Whether the flat cluster of six is the lower gave the observed wetting in 50 of 59 pairs, and wrongly said 'wets' in 9 and 'does not wet' in 0, while guessing that metals alone are wetted gets 50. No nitride, silica or passivated face was among these. The search can miss a form's lowest cluster, and the slab, its mesh or a sheet's cell can be too small. A search of twice the effort from another seed, on 25 random pairs whose surface mostly stays intact, ended over 0.1 eV lower for 8 of 129 structures and as much higher for 1 (by at most 1.2 eV, or 11% of that one's binding against free atoms). It found 6 forms that the first hadn't, and missed 3. With a denser mesh (and a metal one layer thicker) or a wider sheet, the binding per atom of 12 clusters of four against free atoms moved by at most 0.09 eV (2%). Heaped less flat moved by at most 0.11 eV (10% of its mean size), but for one case whose new search missed the lowest heap, by 2.0 eV."], "members": [{"member": "3 atoms", "r²SCAN+rVV10": 3.74, "RPBE": 3.5, "PBEsol": 3.85}, {"member": "5 atoms", "r²SCAN+rVV10": 2.7, "RPBE": 2.71, "PBEsol": 2.46}, {"member": "6 atoms", "r²SCAN+rVV10": 2.55, "RPBE": 2.57, "PBEsol": 2.31}], "agreement": {"margin": 0.05, "all methods": {"on_each_member's_sign": {"agree": 3, "disagree": 0}, "on_each_pair's_order": {"agree": 3, "disagree": 0}}, "RPBE against r²SCAN+rVV10": {"on_each_member's_sign": {"agree": 3, "disagree": 0}, "on_each_pair's_order": {"agree": 3, "disagree": 0}, "mean_difference": -0.07, "mean_absolute_difference_as_percent_of_the_mean_size": 3.0, "mean_absolute_difference_in_changes_between_members_as_percent_of_their_mean_size": 21.8}, "PBEsol against r²SCAN+rVV10": {"on_each_member's_sign": {"agree": 3, "disagree": 0}, "on_each_pair's_order": {"agree": 3, "disagree": 0}, "mean_difference": -0.123, "mean_absolute_difference_as_percent_of_the_mean_size": 6.6, "mean_absolute_difference_in_changes_between_members_as_percent_of_their_mean_size": 29.4}}}]}